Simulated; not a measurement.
{"material": "amorphous Al₄₂Y₃₆Si₁₄Ta₈ oxide", "family": "silicate, aluminate and oxynitride glasses", "design": {"Al": 42, "Mg": 0, "Sr": 0, "La": 0, "Y": 36, "Sc": 0, "Ta": 8, "Ti": 0, "nitrogen": 0}, "nominal_atomic_percent": {"Al": 15.85, "Y": 13.59, "Si": 5.28, "Ta": 3.02, "O": 62.26}, "method": "One small cell of this glass, which a learned potential quenched from the melt. r²SCAN in the DFT code relaxed the atoms without spin, in a cell whose volume the potential had set, and HSE06 was run on the result. A gap lies between a cell's highest filled and lowest empty levels at Γ, so tail and defect states count. The formation energy is from the elements' crystals and O₂ and N₂ molecules, with no correction. The quench is many orders of magnitude faster than any real melt's, and the glass has no hydrogen or pores, so a deposited film may be denser or lighter. This composition may crystallise or unmix when it is really melted.", "check_against_measurements": "None of these values has been checked against measurements.", "atoms_in_the_cell": {"Al": 13, "O": 50, "Si": 4, "Ta": 3, "Y": 10}, "shows_crystalline_order": false, "formation_energy_ev_per_atom": -3.315, "r2scan_gap_ev": 4.315, "hse06_gap_ev": 5.439, "relaxation": {"converged": true, "steps": 6, "energy_change_ev": -0.1, "largest_force_left_ev_per_angstrom": 0.061}, "structure_from_the_learned_potential": {"cubic_cell_side_angstrom": 10.09, "positions_angstrom": {"Al": [[1.625, 3.971, 0.336], [3.816, 6.399, 9.684], [0.604, 8.042, 5.419], [5.536, 7.941, 8.324], [2.378, 8.705, 7.728], [7.235, 8.864, 0.622], [0.124, 8.845, 9.748], [0.913, 9.459, 2.545], [6.625, 4.824, 0.079], [6.549, 1.865, 10.061], [2.183, 1.274, 7.917], [8.058, 3.93, 2.546], [3.54, 6.764, 5.421]], "O": [[0.565, 1.676, 7.32], [1.46, 4.449, 5.641], [4.985, 7.733, 5.027], [5.013, 1.316, 0.854], [7.74, 4.877, 8.818], [5.641, 9.14, 6.993], [3.804, 7.179, 1.173], [2.511, 0.005, 9.1], [2.804, 2.911, 7.822], [9.562, 0.336, 2.43], [2.221, 7.72, 6.108], [3.3, 6.23, 3.802], [7.208, 1.854, 8.443], [8.576, 8.082, 9.836], [2.615, 9.969, 2.612], [7.539, 0.565, 0.848], [9.602, 2.898, 2.452], [6.655, 8.496, 2.251], [5.4, 3.476, 9.889], [5.569, 2.864, 6.163], [0.784, 8.047, 8.338], [1.095, 8.453, 1.071], [7.017, 5.259, 1.751], [0.984, 1.443, 4.686], [5.79, 8.906, 9.748], [8.111, 4.777, 6.305], [7.257, 6.844, 4.714], [5.565, 4.882, 4.627], [2.806, 2.725, 0.656], [3.331, 2.686, 4.262], [5.495, 6.053, 9.267], [7.748, 2.997, 0.768], [6.764, 7.1, 7.175], [10.049, 9.512, 6.029], [9.579, 6.765, 5.821], [3.773, 5.59, 6.767], [2.579, 5.182, 9.431], [2.757, 0.115, 6.692], [7.017, 2.71, 3.383], [7.323, 9.325, 5.182], [0.203, 3.035, 9.918], [1.367, 4.768, 1.863], [8.61, 1.716, 5.908], [5.365, 0.964, 4.35], [0.414, 4.932, 8.03], [9.99, 0.474, 9.793], [4.699, 3.66, 2.293], [8.96, 4.981, 3.764], [3.71, 7.758, 8.518], [0.807, 8.131, 3.693]], "Si": [[6.444, 8.076, 5.771], [8.476, 5.79, 5.069], [10.083, 1.013, 5.911], [4.361, 2.844, 0.959]], "Ta": [[9.303, 1.707, 0.953], [5.239, 3.075, 4.191], [2.177, 4.588, 7.335]], "Y": [[1.258, 3.495, 3.742], [6.593, 0.971, 6.535], [5.592, 6.539, 3.027], [5.979, 4.838, 7.034], [1.932, 6.743, 2.3], [9.012, 6.587, 8.052], [9.004, 3.176, 7.899], [3.188, 0.55, 4.623], [7.268, 0.305, 3.284], [3.733, 9.474, 0.654]]}}, "structure_relaxed_by_dft": {"cubic_cell_side_angstrom": 10.09, "positions_angstrom": {"Al": [[1.629, 3.965, 0.343], [3.808, 6.414, 9.692], [0.598, 8.051, 5.396], [5.534, 7.95, 8.324], [2.367, 8.716, 7.721], [7.233, 8.875, 0.618], [0.122, 8.839, 9.749], [0.934, 9.458, 2.512], [6.62, 4.855, 0.069], [6.555, 1.878, 10.083], [2.177, 1.277, 7.923], [8.06, 3.924, 2.529], [3.531, 6.753, 5.426]], "O": [[0.561, 1.675, 7.318], [1.493, 4.448, 5.654], [4.989, 7.699, 5.03], [5.027, 1.347, 0.897], [7.726, 4.856, 8.8], [5.634, 9.123, 6.975], [3.828, 7.166, 1.201], [2.492, 0.019, 9.115], [2.805, 2.926, 7.833], [9.57, 0.322, 2.4], [2.216, 7.729, 6.103], [3.292, 6.215, 3.811], [7.204, 1.841, 8.451], [8.567, 8.077, 9.827], [2.634, 9.98, 2.582], [7.543, 0.572, 0.862], [9.601, 2.876, 2.472], [6.622, 8.526, 2.246], [5.42, 3.489, 9.906], [5.554, 2.863, 6.168], [0.774, 8.043, 8.329], [1.119, 8.439, 1.05], [7.021, 5.268, 1.742], [0.985, 1.416, 4.682], [5.795, 8.933, 9.735], [8.11, 4.786, 6.29], [7.264, 6.844, 4.703], [5.566, 4.879, 4.66], [2.83, 2.729, 0.646], [3.338, 2.673, 4.23], [5.494, 6.086, 9.287], [7.756, 3.003, 0.774], [6.762, 7.092, 7.174], [10.035, 9.506, 6.03], [9.599, 6.744, 5.8], [3.773, 5.596, 6.792], [2.569, 5.2, 9.445], [2.748, 0.125, 6.699], [7.001, 2.718, 3.37], [7.323, 9.307, 5.183], [0.204, 3.028, 9.926], [1.385, 4.733, 1.885], [8.608, 1.709, 5.906], [5.383, 0.983, 4.375], [0.411, 4.922, 8.025], [9.964, 0.462, 9.808], [4.696, 3.715, 2.309], [8.956, 4.98, 3.75], [3.704, 7.789, 8.545], [0.84, 8.152, 3.683]], "Si": [[6.439, 8.063, 5.772], [8.477, 5.791, 5.049], [10.082, 1.007, 5.91], [4.378, 2.876, 0.977]], "Ta": [[9.293, 1.704, 0.956], [5.247, 3.078, 4.191], [2.171, 4.589, 7.343]], "Y": [[1.257, 3.468, 3.75], [6.574, 0.959, 6.527], [5.563, 6.521, 3.029], [5.976, 4.816, 7.015], [1.933, 6.721, 2.291], [9.003, 6.569, 8.026], [8.992, 3.154, 7.881], [3.193, 0.555, 4.609], [7.272, 0.29, 3.302], [3.736, 9.493, 0.656]]}}, "run_times": ["a learned potential's quench at 7 K/ps in LAMMPS, 4 melts to a run, 4 runs (400 atoms): 3,002 to 3,302 s each on 4 vCPUs (AMD EPYC).", "a learned potential's quench of 6 small cells in LAMMPS (79 atoms): 188 s on 4 vCPUs (AMD EPYC).", "r²SCAN relaxation, 6 runs (79 to 82 atoms): 19 to 46 s each on 16 vCPUs (AMD EPYC, Intel Xeon).", "r²SCAN single point, 6 runs (79 to 82 atoms): 7 to 13 s each on 16 vCPUs (Intel Xeon).", "HSE06 single point, 6 runs (79 to 82 atoms): 15 to 31 s each on 16 vCPUs (AMD EPYC, Intel Xeon)."]}